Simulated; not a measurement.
{"material": "Fm-3m TmN(100) on Fm-3m Rb₂TeCl₆(100)", "family": "junctions of semiconductors and insulators", "design": {"substrate": "Rb2TeCl6", "film": "TmN", "fit": 1}, "method": "One abrupt interface between two stoichiometric slabs in vacuum, at 0 K, with the film strained to the substrate. Indices are on the axes of each space group's standard setting. Each crystal was relaxed beforehand in r²SCAN+rVV10 in VASP. The learned potential PET-MAD ranked its faces and endings, and with D3 chose the arrangement, and but for magnetic metals and some other magnets set the film's thinning and inner displacements and each slab's far face, which DFT holds as they are. r²SCAN+rVV10 in our DFT code (PAW, 480 eV, dipole correction) relaxed up to 6 Å on each side of the interface, and the same atoms of each slab alone, for up to three pairs of endings. The values are those of the pair with the highest work of separation less the cost of its two cuts, which is the potential's less what the bare slabs gain in DFT. Band edges are those of the unstrained bulk crystals in HSE06, plus any spin–orbit shift from r²SCAN in VASP, lined up by the atoms' potentials in each slab's middle, and followed to the interface along any field there.", "check_against_measurements": {"summary": "The valence offsets were compared with published measurements on 103 pairs, whatever face was measured, and the conduction offsets on 40, many of them derived from measured gaps. They were 0.91 and 0.93 eV off (root mean square). Half of the valence offsets were within 0.38 eV, but 19 missed by over 1 eV, and the worst by 3.9 eV. Sorted afterwards, those with a face that is said to be made neutral by a partly filled plane, or with a warning of a field, did no better than predicting no change, and those with a gap of over 6 eV were about 1.2 eV off. The work and the dipole are unchecked. About a fifth of the library was added after this comparison: most of its magnets, ordered alloys and semimetals, every crystal of over 24 atoms, and those with Pr, Nd or a noble gas.", "properties": {"valence offset": {"bar": "missed, with a mean error in a change of 0.92 eV, against a bar of 0.35 and 1.76 for predicting no change", "least_change_taken_as_resolved": "0.95 eV"}, "conduction offset": {"bar": "missed, with a mean error in a change of 0.70 eV, against a bar of 0.35 and 1.42 for predicting no change", "least_change_taken_as_resolved": "0.95 eV"}}}, "known_limit": "Where our DFT code holds a lanthanide's 4f shell in the core, it uses pslibrary's PAW files with an added f projector. That projector was set by agreement with VASP, so a repeat in VASP isn't wholly independent. Our DFT code often warns that a k-mesh, which is shifted off Γ, lacks the crystal's symmetry. For 107 bulk crystals with that warning, the HSE06 gaps were within 0.1 eV of VASP's. Its effect on the slabs is untested.", "warnings": ["The 4f electrons of Tm are held in the core, as for a trivalent atom, by pslibrary's PAW files with an added f projector that was set by agreement with VASP.", "Nothing tests how far the two crystals would react in time, or whether this interface could be grown. Other faces, endings or oxygen contents can give very different values."], "caution": "Some of these results are doubtful; see the notes after them.", "substrate": {"formula": "Rb2TeCl6", "space_group": "Fm-3m", "lattice_lengths_A": [10.144, 10.144, 10.144], "face": "(100)", "cells_in_the_ending": 1, "outer_planes_before_relaxing": "RbCl, TeCl₄ at 2.5 Å (the cut goes through a plane of Rb₂Cl₂, and leaves it partly filled, with RbCl)", "on_the_relaxed_bare_face": "each element's outermost atom lies at a depth of 0.0 Å for Cl, 0.6 Å for Rb and 2.6 Å for Te", "hse06_gap_eV": 3.07, "r2scan_rvv10_gap_without_spin_orbit_coupling_eV": 2.66, "spin_orbit_coupling_included": true, "bare_ionisation_energy_eV": 5.71, "bare_electron_affinity_eV": 2.63}, "film": {"formula": "TmN", "space_group": "Fm-3m", "lattice_lengths_A": [4.776, 4.776, 4.776], "face": "(100)", "cells_in_the_ending": 1, "outer_planes_before_relaxing": "TmN, TmN at 2.4 Å", "on_the_relaxed_bare_face": "each element's outermost atom lies at a depth of 0.0 Å for Tm and 0.0 Å for N", "note": "The lattice lengths are the unstrained crystal's, and the bare levels the strained film's.", "hse06_gap_eV": 0.94, "r2scan_rvv10_gap_without_spin_orbit_coupling_eV": 0.48, "spin_orbit_coupling_included": true, "bare_ionisation_energy_eV": 4.01, "bare_electron_affinity_eV": 3.07}, "fit": "9 cells of TmN(100) on 2 of Rb₂TeCl₆(100), with [01-1] along [001], in 102.9 Å² and 252 atoms; the film is strained by +0.1% and +0.1% in the plane and +0.2% along its normal", "values": {"valence_offset_eV": 2.1, "conduction_offset_eV": -0.04, "work_of_separation_J_per_m2": 0.23, "shortest_distance_across_A": 3.16, "interface_dipole_eV": 0.4, "alignment": "between types I and II, as the two conduction edges are nearly level"}, "standard_errors": {}, "definitions": {"valence_offset_eV": "The film's valence edge less the substrate's.", "conduction_offset_eV": "The film's conduction edge less the substrate's.", "work_of_separation_J_per_m2": "The energy to part the interface into two relaxed slabs, with the film still strained.", "shortest_distance_across_A": "The shortest distance between an atom of the substrate and one of the film.", "interface_dipole_eV": "How far joining raises the film's levels against the substrate's, from where a common vacuum level puts them."}, "search": ["the learned potential PET-MAD, with D3's dispersion, relaxed 32 placings, and has a work of separation of 0.39 J/m² for this one", "Rb₂TeCl₆ ends, before relaxing and in one cell of its face, in RbCl, TeCl₄ at 2.5 Å (the cut goes through a plane of Rb₂Cl₂, and leaves it partly filled, with RbCl)", "TmN ends, before relaxing and in one cell of its face, in TmN, TmN at 2.4 Å", "the potential has no spin, and was given Y in place of Tm"], "other_endings": [], "bonding": "shortest distance across 3.16 Å (Tm–Cl, the film's atom first); contacts within 1.17 times their covalent radii and 0.7 Å of both atoms' shortest: Tm–Cl 3.9 per nm² at 3.16–3.25 Å, Tm–Rb 1.9 per nm² at 3.71–3.75 Å", "structure": {"cell_A": [[7.173, 7.173, 0.0], [-7.173, 7.173, 0.0], [0.0, 0.0, 60.48]], "symbols": "Cl Rb Te Cl Cl Cl Cl Cl Rb Rb Cl Te Cl Cl Cl Cl Cl Rb Rb Cl Te Cl Cl Cl Cl Cl Rb Rb Cl Te Cl Cl Cl Cl Rb Cl Cl Rb Te Cl Cl Cl Cl Cl Rb Rb Cl Te Cl Cl Cl Cl Cl Rb Rb Cl Te Cl Cl Cl Cl Cl Rb Rb Cl Te Cl Cl Cl Cl Rb Cl Tm N Tm N Tm N Tm N Tm N Tm N Tm N Tm N Tm N Tm N Tm N Tm N Tm N Tm N Tm N Tm N Tm N Tm N Tm N Tm N Tm N Tm N Tm N Tm N Tm N Tm N Tm N Tm N Tm N Tm N Tm N Tm N Tm N Tm N Tm N Tm N Tm N Tm N Tm N Tm N Tm N Tm N Tm N Tm N Tm N Tm N Tm N Tm N Tm N Tm N Tm N Tm N Tm N Tm N Tm N Tm N Tm N Tm N Tm N Tm N Tm N Tm N Tm N Tm N Tm N Tm N Tm N Tm N Tm N Tm N Tm N Tm N Tm N Tm N Tm N Tm N Tm N Tm N Tm N Tm N Tm N Tm N Tm N Tm N Tm N Tm N Tm N Tm N Tm N Tm N", "substrate_atoms": 72, "positions_from_the_learned_potential_A": [[3.58, 3.59, 7.64], [3.58, 7.18, 8.24], [-3.59, 10.76, 10.24], [1.8, 5.4, 10.34], [-1.8, 8.94, 10.34], [-5.38, 8.95, 10.34], [5.37, 5.4, 10.34], [-0.0, 14.34, 12.86], [0.0, 3.58, 12.82], [3.59, 7.17, 12.91], [-3.58, 10.76, 12.77], [-0.0, 7.17, 15.41], [-1.8, 8.97, 15.41], [1.8, 5.38, 15.41], [5.38, 5.38, 15.41], [1.8, 1.8, 15.41], [3.59, 3.59, 17.94], [3.59, 7.17, 17.94], [-0.0, 10.76, 17.94], [-0.0, 7.17, 17.95], [3.59, 3.59, 20.48], [1.79, 5.38, 20.48], [-1.79, 8.96, 20.48], [1.79, 1.79, 20.48], [5.38, 5.38, 20.48], [0.01, 7.19, 23.14], [0.0, 3.58, 22.86], [3.59, 7.18, 22.96], [-3.59, 10.75, 23.06], [7.17, 7.17, 25.59], [-1.82, 8.95, 25.5], [1.81, 5.39, 25.48], [5.36, 5.39, 25.48], [-5.36, 8.94, 25.51], [0.05, 3.59, 27.47], [-0.05, 7.1, 28.4], [-3.59, 3.59, 7.64], [-3.59, 7.18, 8.24], [-3.59, 3.59, 10.24], [-5.37, 5.4, 10.34], [5.37, 8.94, 10.34], [1.8, 8.95, 10.34], [-1.8, 5.4, 10.34], [-0.0, 7.17, 12.86], [0.0, 10.75, 12.82], [-3.59, 7.17, 12.91], [3.59, 10.76, 12.77], [0.0, 0.0, 15.41], [5.38, 8.97, 15.41], [1.8, 12.55, 15.41], [-1.8, 5.38, 15.41], [1.8, 8.97, 15.41], [-3.59, 3.59, 17.94], [-3.59, 7.17, 17.94], [-0.0, 3.59, 17.94], [0.0, 0.0, 17.95], [-3.59, 3.59, 20.48], [-5.38, 5.38, 20.48], [5.38, 8.96, 20.48], [1.79, 8.96, 20.48], [-1.79, 5.38, 20.48], [-7.16, 7.17, 23.14], [-0.0, 10.76, 22.87], [-3.59, 7.16, 22.96], [3.57, 10.75, 23.06], [-0.0, 7.17, 25.59], [-1.78, 1.81, 25.48], [1.77, 12.52, 25.51], [-1.78, 5.36, 25.45], [1.77, 8.98, 25.53], [-0.1, 10.76, 27.5], [7.13, 7.15, 28.4], [3.5, 10.7, 52.84], [1.1, 10.7, 52.79], [1.11, 10.7, 50.42], [3.49, 10.71, 50.44], [3.5, 10.71, 47.93], [1.1, 10.71, 47.93], [1.1, 10.71, 45.54], [3.5, 10.71, 45.54], [3.5, 10.71, 43.15], [1.1, 10.71, 43.15], [1.1, 10.71, 40.76], [3.5, 10.71, 40.76], [3.5, 10.71, 38.36], [1.1, 10.71, 38.36], [1.1, 10.71, 35.97], [3.5, 10.71, 35.97], [3.5, 10.7, 33.51], [1.1, 10.71, 33.5], [1.12, 10.7, 31.14], [3.49, 10.7, 31.14], [-1.29, 5.92, 52.84], [-3.68, 5.92, 52.79], [-3.68, 5.92, 50.42], [-1.29, 5.92, 50.44], [-1.29, 5.92, 47.93], [-3.68, 5.92, 47.93], [-3.68, 5.92, 45.54], [-1.29, 5.92, 45.54], [-1.29, 5.92, 43.15], [-3.68, 5.92, 43.15], [-3.68, 5.92, 40.76], [-1.29, 5.92, 40.76], [-1.29, 5.92, 38.36], [-3.68, 5.92, 38.36], [-3.68, 5.92, 35.97], [-1.29, 5.92, 35.97], [-1.28, 5.93, 33.49], [-3.68, 5.92, 33.49], [-3.68, 5.91, 31.07], [-1.31, 5.9, 31.19], [1.1, 8.31, 52.84], [-1.29, 8.31, 52.79], [-1.29, 8.31, 50.42], [1.1, 8.32, 50.44], [1.1, 8.31, 47.93], [-1.29, 8.31, 47.93], [-1.29, 8.31, 45.54], [1.1, 8.31, 45.54], [1.1, 8.31, 43.15], [-1.29, 8.31, 43.15], [-1.29, 8.31, 40.76], [1.1, 8.31, 40.76], [1.1, 8.31, 38.36], [-1.29, 8.31, 38.36], [-1.29, 8.31, 35.97], [1.1, 8.31, 35.97], [1.1, 8.3, 33.49], [-1.29, 8.33, 33.47], [-1.27, 8.29, 30.98], [1.12, 8.34, 31.19], [5.89, 8.31, 52.84], [3.49, 8.31, 52.79], [3.5, 8.31, 50.42], [5.89, 8.32, 50.44], [5.89, 8.31, 47.93], [3.5, 8.31, 47.93], [3.5, 8.31, 45.54], [5.89, 8.31, 45.54], [5.89, 8.31, 43.15], [3.5, 8.31, 43.15], [3.5, 8.31, 40.76], [5.89, 8.31, 40.76], [5.89, 8.31, 38.36], [3.5, 8.31, 38.36], [3.5, 8.31, 35.97], [5.89, 8.31, 35.97], [5.89, 8.3, 33.49], [3.49, 8.32, 33.49], [3.49, 8.32, 31.07], [5.87, 8.34, 31.19], [1.1, 3.53, 52.84], [-1.29, 3.53, 52.79], [-1.29, 3.53, 50.42], [1.1, 3.53, 50.44], [1.1, 3.53, 47.93], [-1.29, 3.53, 47.93], [-1.29, 3.53, 45.54], [1.1, 3.53, 45.54], [1.1, 3.53, 43.15], [-1.29, 3.53, 43.15], [-1.29, 3.53, 40.76], [1.1, 3.53, 40.76], [1.1, 3.53, 38.36], [-1.29, 3.53, 38.36], [-1.29, 3.53, 35.97], [1.1, 3.53, 35.97], [1.11, 3.53, 33.46], [-1.28, 3.53, 33.49], [-1.3, 3.53, 31.13], [1.09, 3.53, 31.03], [3.5, 5.92, 52.84], [1.1, 5.92, 52.79], [1.11, 5.92, 50.42], [3.49, 5.92, 50.44], [3.5, 5.92, 47.93], [1.1, 5.92, 47.93], [1.1, 5.92, 45.54], [3.5, 5.92, 45.54], [3.5, 5.92, 43.15], [1.1, 5.92, 43.15], [1.1, 5.92, 40.76], [3.5, 5.92, 40.76], [3.5, 5.92, 38.36], [1.1, 5.92, 38.36], [1.1, 5.92, 35.97], [3.5, 5.92, 35.97], [3.5, 5.92, 33.46], [1.11, 5.91, 33.47], [1.09, 5.94, 30.98], [3.49, 5.93, 31.1], [1.1, 13.09, 52.84], [5.88, 5.92, 52.79], [5.89, 5.92, 50.42], [1.1, 13.1, 50.44], [1.1, 13.1, 47.93], [5.89, 5.92, 47.93], [5.89, 5.92, 45.54], [1.1, 13.1, 45.54], [1.1, 13.1, 43.15], [5.89, 5.92, 43.15], [5.89, 5.92, 40.76], [1.1, 13.1, 40.76], [1.1, 13.1, 38.36], [5.89, 5.92, 38.36], [5.89, 5.92, 35.97], [1.1, 13.1, 35.97], [1.1, 13.11, 33.49], [5.88, 5.91, 33.46], [5.9, 5.95, 30.99], [1.12, 13.07, 31.19], [-3.68, 8.31, 52.84], [1.1, 1.14, 52.79], [1.11, 1.14, 50.42], [-3.68, 8.32, 50.44], [-3.68, 8.31, 47.93], [1.1, 1.14, 47.93], [1.1, 1.14, 45.54], [-3.68, 8.31, 45.54], [-3.68, 8.31, 43.15], [1.1, 1.14, 43.15], [1.1, 1.14, 40.76], [-3.68, 8.31, 40.76], [-3.68, 8.31, 38.36], [1.1, 1.14, 38.36], [1.1, 1.14, 35.97], [-3.68, 8.31, 35.97], [-3.68, 8.31, 33.45], [1.11, 1.15, 33.47], [1.09, 1.11, 30.97], [-3.68, 8.31, 31.09], [-1.29, 10.7, 52.84], [3.49, 3.53, 52.79], [3.5, 3.53, 50.42], [-1.29, 10.71, 50.44], [-1.29, 10.71, 47.93], [3.5, 3.53, 47.93], [3.5, 3.53, 45.54], [-1.29, 10.71, 45.54], [-1.29, 10.71, 43.15], [3.5, 3.53, 43.15], [3.5, 3.53, 40.76], [-1.29, 10.71, 40.76], [-1.29, 10.71, 38.36], [3.5, 3.53, 38.36], [3.5, 3.53, 35.97], [-1.29, 10.71, 35.97], [-1.29, 10.7, 33.46], [3.5, 3.53, 33.43], [3.5, 3.53, 31.04], [-1.27, 10.71, 31.03]], "relaxed_positions_A": [[3.58, 3.59, 7.64], [3.58, 7.18, 8.24], [-3.59, 10.76, 10.24], [1.8, 5.4, 10.34], [-1.8, 8.94, 10.34], [-5.38, 8.95, 10.34], [5.37, 5.4, 10.34], [-0.0, 14.34, 12.86], [0.0, 3.58, 12.82], [3.59, 7.17, 12.91], [-3.58, 10.76, 12.77], [0.0, 7.17, 15.41], [-1.8, 8.97, 15.41], [1.8, 5.38, 15.41], [5.38, 5.38, 15.41], [1.8, 1.8, 15.41], [3.59, 3.59, 17.94], [3.59, 7.17, 17.94], [0.0, 10.76, 17.94], [0.0, 7.17, 17.95], [3.59, 3.59, 20.48], [1.79, 5.38, 20.48], [-1.79, 8.96, 20.48], [1.79, 1.79, 20.48], [5.38, 5.38, 20.48], [0.01, 7.18, 23.1], [0.0, 3.58, 22.99], [3.58, 7.18, 23.08], [-3.59, 10.76, 23.02], [7.17, 7.17, 25.62], [-1.82, 8.95, 25.53], [1.8, 5.38, 25.53], [5.36, 5.38, 25.52], [-5.37, 8.96, 25.54], [0.07, 3.58, 27.65], [-0.05, 7.12, 28.3], [-3.59, 3.59, 7.64], [-3.59, 7.18, 8.24], [-3.59, 3.59, 10.24], [-5.37, 5.4, 10.34], [5.37, 8.94, 10.34], [1.8, 8.95, 10.34], [-1.8, 5.4, 10.34], [-0.0, 7.17, 12.86], [0.0, 10.75, 12.82], [-3.59, 7.17, 12.91], [3.59, 10.76, 12.77], [0.0, 0.0, 15.41], [5.38, 8.97, 15.41], [1.8, 12.55, 15.41], [-1.8, 5.38, 15.41], [1.8, 8.97, 15.41], [-3.59, 3.59, 17.94], [-3.59, 7.17, 17.94], [0.0, 3.59, 17.94], [0.0, 0.0, 17.95], [-3.59, 3.59, 20.48], [-5.38, 5.38, 20.48], [5.38, 8.96, 20.48], [1.79, 8.96, 20.48], [-1.79, 5.38, 20.48], [-7.16, 7.17, 23.1], [-0.0, 10.76, 23.0], [-3.59, 7.16, 23.07], [3.58, 10.75, 23.02], [-0.01, 7.16, 25.62], [-1.77, 1.82, 25.52], [1.76, 12.52, 25.54], [-1.78, 5.34, 25.5], [1.76, 8.99, 25.56], [-0.13, 10.76, 27.65], [7.14, 7.17, 28.3], [3.5, 10.7, 52.66], [1.11, 10.7, 52.61], [1.11, 10.7, 50.24], [3.5, 10.71, 50.26], [3.5, 10.71, 47.75], [1.11, 10.71, 47.75], [1.11, 10.71, 45.36], [3.5, 10.71, 45.36], [3.5, 10.71, 42.97], [1.11, 10.71, 42.97], [1.11, 10.71, 40.58], [3.5, 10.71, 40.58], [3.5, 10.71, 38.18], [1.11, 10.71, 38.18], [1.11, 10.71, 35.79], [3.5, 10.71, 35.79], [3.5, 10.7, 33.43], [1.1, 10.71, 33.41], [1.13, 10.7, 31.15], [3.5, 10.71, 31.13], [-1.28, 5.92, 52.66], [-3.68, 5.92, 52.61], [-3.67, 5.92, 50.24], [-1.29, 5.92, 50.26], [-1.28, 5.92, 47.75], [-3.68, 5.92, 47.75], [-3.68, 5.92, 45.36], [-1.28, 5.92, 45.36], [-1.28, 5.92, 42.97], [-3.68, 5.92, 42.97], [-3.68, 5.92, 40.58], [-1.28, 5.92, 40.58], [-1.28, 5.92, 38.18], [-3.68, 5.92, 38.18], [-3.68, 5.92, 35.79], [-1.28, 5.92, 35.79], [-1.28, 5.94, 33.41], [-3.68, 5.92, 33.4], [-3.68, 5.92, 31.08], [-1.3, 5.9, 31.15], [1.11, 8.31, 52.66], [-1.29, 8.31, 52.61], [-1.28, 8.31, 50.24], [1.11, 8.32, 50.26], [1.11, 8.31, 47.75], [-1.28, 8.31, 47.75], [-1.28, 8.31, 45.36], [1.11, 8.31, 45.36], [1.11, 8.31, 42.97], [-1.28, 8.31, 42.97], [-1.28, 8.31, 40.58], [1.11, 8.31, 40.58], [1.11, 8.31, 38.18], [-1.28, 8.31, 38.18], [-1.28, 8.31, 35.79], [1.11, 8.31, 35.79], [1.1, 8.3, 33.41], [-1.29, 8.32, 33.39], [-1.28, 8.3, 31.04], [1.12, 8.34, 31.15], [5.89, 8.31, 52.66], [3.5, 8.31, 52.61], [3.5, 8.31, 50.24], [5.89, 8.32, 50.26], [5.89, 8.31, 47.75], [3.5, 8.31, 47.75], [3.5, 8.31, 45.36], [5.89, 8.31, 45.36], [5.89, 8.31, 42.97], [3.5, 8.31, 42.97], [3.5, 8.31, 40.58], [5.89, 8.31, 40.58], [5.89, 8.31, 38.18], [3.5, 8.31, 38.18], [3.5, 8.31, 35.79], [5.89, 8.31, 35.79], [5.89, 8.3, 33.41], [3.5, 8.31, 33.4], [3.5, 8.32, 31.09], [5.88, 8.33, 31.15], [1.11, 3.53, 52.66], [-1.29, 3.53, 52.61], [-1.28, 3.53, 50.24], [1.11, 3.53, 50.26], [1.11, 3.53, 47.75], [-1.28, 3.53, 47.75], [-1.28, 3.53, 45.36], [1.11, 3.53, 45.36], [1.11, 3.53, 42.97], [-1.28, 3.53, 42.97], [-1.28, 3.53, 40.58], [1.11, 3.53, 40.58], [1.11, 3.53, 38.18], [-1.28, 3.53, 38.18], [-1.28, 3.53, 35.79], [1.11, 3.53, 35.79], [1.11, 3.53, 33.4], [-1.28, 3.53, 33.41], [-1.3, 3.53, 31.14], [1.1, 3.53, 31.04], [3.5, 5.92, 52.66], [1.11, 5.92, 52.61], [1.11, 5.92, 50.24], [3.5, 5.92, 50.26], [3.5, 5.92, 47.75], [1.11, 5.92, 47.75], [1.11, 5.92, 45.36], [3.5, 5.92, 45.36], [3.5, 5.92, 42.97], [1.11, 5.92, 42.97], [1.11, 5.92, 40.58], [3.5, 5.92, 40.58], [3.5, 5.92, 38.18], [1.11, 5.92, 38.18], [1.11, 5.92, 35.79], [3.5, 5.92, 35.79], [3.5, 5.93, 33.39], [1.11, 5.92, 33.39], [1.1, 5.94, 31.04], [3.5, 5.92, 31.11], [1.11, 13.09, 52.66], [5.89, 5.92, 52.61], [5.89, 5.92, 50.24], [1.11, 13.1, 50.26], [1.11, 13.1, 47.75], [5.89, 5.92, 47.75], [5.89, 5.92, 45.36], [1.11, 13.1, 45.36], [1.11, 13.1, 42.97], [5.89, 5.92, 42.97], [5.89, 5.92, 40.58], [1.11, 13.1, 40.58], [1.11, 13.1, 38.18], [5.89, 5.92, 38.18], [5.89, 5.92, 35.79], [1.11, 13.1, 35.79], [1.1, 13.11, 33.41], [5.89, 5.92, 33.39], [5.9, 5.94, 31.04], [1.12, 13.07, 31.15], [-3.68, 8.31, 52.66], [1.11, 1.14, 52.61], [1.11, 1.14, 50.24], [-3.68, 8.32, 50.26], [-3.68, 8.31, 47.75], [1.11, 1.14, 47.75], [1.11, 1.14, 45.36], [-3.68, 8.31, 45.36], [-3.68, 8.31, 42.97], [1.11, 1.14, 42.97], [1.11, 1.14, 40.58], [-3.68, 8.31, 40.58], [-3.68, 8.31, 38.18], [1.11, 1.14, 38.18], [1.11, 1.14, 35.79], [-3.68, 8.31, 35.79], [-3.68, 8.31, 33.39], [1.11, 1.15, 33.39], [1.1, 1.12, 31.03], [-3.68, 8.32, 31.1], [-1.28, 10.7, 52.66], [3.5, 3.53, 52.61], [3.5, 3.53, 50.24], [-1.29, 10.71, 50.26], [-1.28, 10.71, 47.75], [3.5, 3.53, 47.75], [3.5, 3.53, 45.36], [-1.28, 10.71, 45.36], [-1.28, 10.71, 42.97], [3.5, 3.53, 42.97], [3.5, 3.53, 40.58], [-1.28, 10.71, 40.58], [-1.28, 10.71, 38.18], [3.5, 3.53, 38.18], [3.5, 3.53, 35.79], [-1.28, 10.71, 35.79], [-1.29, 10.7, 33.4], [3.5, 3.53, 33.37], [3.5, 3.53, 31.06], [-1.27, 10.71, 31.05]], "largest_force_eV_per_A": 0.036}, "notes_on_the_results": {"warnings": ["Rb₂TeCl₆'s bare levels, and so the dipole, are those of its partly filled plane, and may be far from a real surface's. So may the line-up, where the crystals hardly bond."]}, "run_times": ["structure search with the learned potential PET-MAD and D3 (252 atoms): 503 s on 16 vCPUs (AMD EPYC).", "r²SCAN+rVV10 potentials and edges of a bulk crystal in our DFT code, 2 runs (2 to 9 atoms): 4 to 5 s each on 16 vCPUs (AMD EPYC).", "HSE06 band edges of a bulk crystal in our DFT code (9 atoms): 7 s on 16 vCPUs (AMD EPYC).", "HSE06 band edges of a bulk crystal in our DFT code (2 atoms): 7 s on 16 vCPUs (AMD EPYC).", "r²SCAN+rVV10 relaxation of a slab in our DFT code, 3 runs (72 to 252 atoms): 81 to 1,904 s each on 16 vCPUs (AMD EPYC, Intel Xeon).", "r²SCAN+rVV10 single point of a slab in our DFT code, 3 runs (72 to 252 atoms): 21 to 719 s each on 16 vCPUs (AMD EPYC, Intel Xeon)."]}